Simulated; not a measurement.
{"material": "I4/mcm TiSb₂(110) on Pnma InSbS₃(001)", "family": "metals on semiconductors and insulators", "design": {"substrate": "InSbS3", "film": "TiSb2", "fit": 1}, "method": "One abrupt interface between two stoichiometric slabs in vacuum, at 0 K, with the film strained to the substrate. Indices are on the axes of each space group's standard setting. Each crystal was relaxed beforehand in r²SCAN+rVV10 in VASP. The learned potential PET-MAD ranked its faces and endings, and with D3 chose the arrangement, and but for magnetic metals and some other magnets set the film's thinning and inner displacements and each slab's far face, which DFT holds as they are. r²SCAN+rVV10 in our DFT code (PAW, 480 eV, dipole correction) relaxed up to 6 Å on each side of the interface, and the same atoms of each slab alone, for up to three pairs of endings. The values are those of the pair with the highest work of separation less the cost of its two cuts, which is the potential's less what the bare slabs gain in DFT. Band edges are those of the unstrained bulk crystals in HSE06, plus any spin–orbit shift from r²SCAN in VASP, lined up by the atoms' potentials in each slab's middle, and followed to the interface along any field there.", "check_against_measurements": {"summary": "The barriers were compared with published measurements on 249 pairs, whatever face was measured and with a pair's two barriers related by its measured gap, and were 0.45 eV off for electrons and 0.53 for holes (root mean square), with the largest misses on wide gaps. Their differences between two substrates under one metal beat predicting none, though for electrons only narrowly without the gaps of over 5 eV, but those between two metals on one substrate didn't: they were 0.44 eV off against 0.38, though 70% of those measured at 0.2 eV or more had the right sign. The works were compared with those of 62 pairs, mostly from liquid drops on ceramics or glass and then raised by 28% (the median by which the solid metals' calculated surface energies exceed their liquids' measured surface tensions), and were 0.76 J/m² too high on average, most of all on nitrides, SiC and diamond, and their differences were worse than predicting none (1.04 against 0.54 J/m²). The dipole is unchecked. Where two metals' barriers were calculated to differ by 0.65 eV or more, the measured difference was typically a third of that, so a ranking of metals is the calculation's, and may not hold in real contacts. The 25 electron barriers that were calculated at 0.6 eV or less, with 1.5 eV or more for holes, were 0.5 eV too low on average. About a fifth of the library was added after this comparison: most of its magnets, ordered alloys and semimetals, every crystal of over 24 atoms, and those with Pr, Nd or a noble gas. Eleven electron barriers with those metals, seven of them Cr's, were then 0.77 eV off, or 0.43 without Cr on BN, which was 2.2 eV too low. Three more were stopped unfinished.", "properties": {"electron barrier": {"bar": "missed, with an error in a change of substrate of 0.63 eV, against a bar of 0.40 and 1.31 for predicting no change", "least_change_taken_as_resolved": "0.65 eV"}, "hole barrier": {"bar": "missed, with an error in a change of substrate of 0.80 eV, against a bar of 0.40 and 1.71 for predicting no change", "least_change_taken_as_resolved": "0.8 eV"}}, "failed": {"a barrier's change between two metals on one substrate": "an error of 0.44 eV, against a bar of 0.40 and 0.38 for predicting no change", "work of separation": "an error in a change of 1.04 J/m², against a bar of 0.45 and 0.54 for predicting no change"}}, "known_limit": "Against measurements of liquid metals on crystals with a gap, this method's works of separation did worse than predicting no change. They are those of ideal, clean faces, and can be many times the measured ones, above all on diamond, SiC and nitrides.", "warnings": ["Nothing tests how far the two crystals would react in time, or whether this interface could be grown. Other faces, endings or oxygen contents can give very different values."], "caution": "Some of these results are doubtful; see the notes after them.", "substrate": {"formula": "InSbS3", "space_group": "Pnma", "lattice_lengths_A": [9.315, 3.827, 13.332], "face": "(001)", "cells_in_the_ending": 1, "outer_planes_before_relaxing": "S, Sb at 0.8 Å, S at 1.2 Å, In at 2.2 Å", "on_the_relaxed_bare_face": "each element's outermost atom lies at a depth of 0.0 Å for S, 0.9 Å for Sb and 2.0 Å for In", "hse06_gap_eV": 2.15, "r2scan_rvv10_gap_without_spin_orbit_coupling_eV": 1.7, "spin_orbit_coupling_included": true, "bare_ionisation_energy_eV": 6.54, "bare_electron_affinity_eV": 4.38}, "film": {"formula": "TiSb2", "space_group": "I4/mcm", "lattice_lengths_A": [6.677, 6.677, 5.785], "face": "(110)", "cells_in_the_ending": 1, "outer_planes_before_relaxing": "Sb, Ti₂ at 0.9 Å, Sb at 1.9 Å", "on_the_relaxed_bare_face": "each element's outermost atom lies at a depth of 0.0 Å for Sb and 1.2 Å for Ti", "note": "The lattice lengths are the unstrained crystal's, and the bare levels the strained film's.", "bare_work_function_eV": 4.86}, "fit": "4 cells of TiSb₂(110) on 3 of InSbS₃(001), with [1-10] along [100], in 106.9 Å² and 162 atoms; the film is strained by −0.8% and −1.4% in the plane and +0.7% along its normal", "values": {"electron_barrier_eV": 0.57, "hole_barrier_eV": 1.58, "work_of_separation_J_per_m2": 0.88, "shortest_distance_across_A": 2.4, "interface_dipole_eV": -0.1}, "standard_errors": {}, "definitions": {"electron_barrier_eV": "The substrate's conduction edge less the Fermi level.", "hole_barrier_eV": "The Fermi level less the substrate's valence edge.", "work_of_separation_J_per_m2": "The energy to part the interface into two relaxed slabs, with the film still strained.", "shortest_distance_across_A": "The shortest distance between an atom of the substrate and one of the film.", "interface_dipole_eV": "How far joining raises the film's levels against the substrate's, from where a common vacuum level puts them."}, "search": ["the learned potential PET-MAD, with D3's dispersion, relaxed 32 placings of 2 pairs of endings, and has a work of separation of 0.75 J/m² for this one", "InSbS₃ ends, before relaxing and in one cell of its face, in S, Sb at 0.8 Å, S at 1.2 Å, In at 2.2 Å", "TiSb₂ ends, before relaxing and in one cell of its face, in Sb, Ti₂ at 0.9 Å, Sb at 1.9 Å"], "other_endings": ["in the same DFT with TiSb₂ ending in Sb₂, Sb at 1.4 Å, Ti₂ at 2.4 Å, which ranks 0.66 J/m² behind: electron barrier 0.79 eV, hole barrier 1.36 eV, dipole −0.19 eV and work of separation 0.27 J/m², with a bare work function of 4.99 eV for TiSb₂ and Sb–S nearest across (its joined cell's furthest atom, of Sb, moved 0.31 Å)"], "bonding": "shortest distance across 2.40 Å (Ti–S, the film's atom first); contacts within 1.17 times their covalent radii and 0.7 Å of both atoms' shortest: Ti–S 5.6 per nm² at 2.40–2.73 Å, Sb–S 0.9 per nm² at 2.54 Å, Sb–Sb 4.7 per nm² at 2.95–3.13 Å, Ti–Sb 1.9 per nm² at 3.14–3.16 Å", "structure": {"cell_A": [[0.0, 9.315, 0.0], [-11.481, 0.0, 0.0], [0.0, 0.0, 48.0]], "symbols": "S Sb S In S S In S Sb S S Sb S In S S In S Sb S S Sb S In S S In S Sb S S Sb S In S S In S Sb S S Sb S In S S In S Sb S S Sb S In S S In S Sb S S Sb S In S S In S Sb S S Sb S In S S In S Sb S S Sb S In S S In S Sb S Sb Sb Sb Ti Ti Sb Sb Sb Sb Ti Ti Sb Sb Sb Sb Ti Ti Sb Sb Sb Sb Ti Ti Sb Sb Sb Sb Ti Ti Sb Sb Sb Sb Ti Ti Sb Sb Sb Sb Ti Ti Sb Sb Sb Sb Ti Ti Sb Sb Sb Sb Ti Ti Sb Sb Sb Sb Ti Ti Sb Sb Sb Sb Ti Ti Sb Sb Sb Sb Ti Ti Sb", "substrate_atoms": 90, "positions_from_the_learned_potential_A": [[-4.78, 7.65, 7.43], [-6.69, 9.11, 8.36], [-6.7, 4.52, 8.55], [-4.78, 5.96, 9.44], [-4.78, 1.45, 10.0], [-6.69, 7.77, 10.42], [-6.69, 3.29, 10.78], [-4.78, 4.71, 11.71], [-4.78, 0.22, 12.18], [-6.7, 1.77, 12.92], [-6.7, 6.43, 14.08], [-4.78, 4.9, 14.86], [-4.78, 0.03, 15.27], [-6.7, 7.91, 16.23], [-6.7, 3.18, 16.61], [-4.78, 6.14, 17.06], [-4.78, 1.4, 17.43], [-6.7, 9.28, 18.39], [-6.7, 4.42, 18.8], [-4.78, 2.89, 19.59], [-4.78, 7.54, 20.74], [-6.69, 9.14, 21.36], [-6.74, 4.6, 21.96], [-4.87, 5.98, 22.93], [-4.84, 1.64, 23.12], [-6.73, 7.85, 23.64], [-6.71, 3.26, 24.19], [-4.82, 4.74, 25.17], [-4.86, 9.3, 25.08], [-6.66, 1.36, 26.3], [-0.96, 7.65, 7.43], [-2.86, 9.11, 8.36], [-2.87, 4.52, 8.55], [-0.95, 5.96, 9.44], [-0.96, 1.45, 10.0], [-2.87, 7.77, 10.42], [-2.87, 3.29, 10.78], [-0.95, 4.71, 11.71], [-0.96, 0.22, 12.18], [-2.87, 1.77, 12.92], [-2.87, 6.43, 14.08], [-0.96, 4.9, 14.86], [-0.96, 0.03, 15.27], [-2.87, 7.91, 16.23], [-2.87, 3.18, 16.61], [-0.96, 6.14, 17.06], [-0.96, 1.4, 17.43], [-2.87, 9.28, 18.39], [-2.87, 4.42, 18.8], [-0.96, 2.89, 19.59], [-0.96, 7.54, 20.74], [-2.87, 9.14, 21.19], [-2.9, 4.67, 22.0], [-0.97, 6.05, 22.91], [-0.9, 1.64, 23.37], [-2.78, 7.94, 23.69], [-2.92, 3.3, 24.17], [-1.0, 4.78, 25.19], [-1.12, 9.3, 25.18], [-3.02, 1.5, 26.13], [-8.61, 7.65, 7.43], [-10.52, 9.11, 8.36], [-10.52, 4.52, 8.55], [-8.61, 5.96, 9.44], [-8.61, 1.45, 10.0], [-10.52, 7.77, 10.42], [-10.52, 3.29, 10.78], [-8.61, 4.71, 11.71], [-8.61, 0.22, 12.18], [-10.52, 1.77, 12.92], [-10.52, 6.43, 14.08], [-8.61, 4.9, 14.86], [-8.61, 0.03, 15.27], [-10.52, 7.91, 16.23], [-10.52, 3.18, 16.61], [-8.61, 6.14, 17.06], [-8.61, 1.4, 17.43], [-10.52, 9.28, 18.39], [-10.52, 4.42, 18.8], [-8.61, 2.89, 19.59], [-8.61, 7.54, 20.74], [-10.52, 9.13, 21.3], [-10.57, 4.6, 22.05], [-8.63, 6.02, 22.88], [-8.66, 1.65, 23.32], [-10.56, 7.94, 23.66], [-10.48, 3.37, 24.34], [-8.55, 4.86, 25.16], [-8.8, 0.01, 25.27], [-10.24, 1.88, 26.54], [-7.3, 5.28, 40.57], [-7.31, 2.25, 40.57], [-7.28, 8.42, 39.28], [-8.74, 6.1, 38.17], [-5.87, 6.09, 38.16], [-7.3, 3.76, 37.32], [-7.29, 0.53, 35.83], [-7.32, 6.99, 35.83], [-7.3, 3.76, 34.39], [-5.87, 6.09, 33.46], [-8.74, 6.09, 33.45], [-7.3, 8.43, 32.53], [-7.28, 5.17, 31.15], [-7.32, 2.32, 31.08], [-7.31, 8.43, 29.53], [-8.73, 6.12, 28.94], [-5.86, 6.11, 28.89], [-7.33, 3.95, 27.92], [-10.17, 0.63, 40.57], [-10.18, 6.91, 40.57], [-10.15, 3.76, 39.28], [-0.12, 1.44, 38.17], [-8.74, 1.43, 38.16], [-10.17, 8.42, 37.32], [-10.16, 5.19, 35.83], [-10.19, 2.33, 35.83], [-10.17, 8.42, 34.39], [-8.74, 1.44, 33.46], [-0.13, 1.43, 33.45], [-10.17, 3.75, 32.54], [-10.17, 0.55, 31.07], [-10.19, 7.03, 31.16], [-10.16, 3.78, 29.57], [-0.03, 1.4, 28.64], [-8.76, 1.45, 28.62], [-10.17, 8.2, 27.78], [-1.56, 5.28, 40.57], [-1.57, 2.25, 40.57], [-1.54, 8.42, 39.28], [-3.0, 6.1, 38.17], [-0.12, 6.09, 38.16], [-1.56, 3.76, 37.32], [-1.55, 0.53, 35.83], [-1.58, 6.99, 35.83], [-1.56, 3.76, 34.39], [-0.13, 6.09, 33.46], [-3.0, 6.09, 33.45], [-1.56, 8.43, 32.52], [-1.57, 5.16, 31.14], [-1.57, 2.31, 31.05], [-1.56, 8.43, 29.47], [-2.98, 6.08, 28.88], [-0.13, 6.1, 28.91], [-1.49, 3.87, 27.89], [-4.43, 0.63, 40.57], [-4.44, 6.91, 40.57], [-4.41, 3.76, 39.28], [-5.87, 1.44, 38.17], [-3.0, 1.43, 38.16], [-4.43, 8.42, 37.32], [-4.42, 5.19, 35.83], [-4.45, 2.33, 35.83], [-4.43, 8.42, 34.39], [-3.0, 1.44, 33.46], [-5.87, 1.43, 33.45], [-4.43, 3.75, 32.52], [-4.42, 0.54, 31.06], [-4.42, 7.02, 31.14], [-4.44, 3.74, 29.46], [-5.92, 1.43, 28.68], [-2.98, 1.42, 28.63], [-4.4, 8.23, 27.83]], "relaxed_positions_A": [[-4.78, 7.65, 7.43], [-6.69, 9.11, 8.36], [-6.7, 4.52, 8.55], [-4.78, 5.96, 9.44], [-4.78, 1.45, 10.0], [-6.69, 7.77, 10.42], [-6.69, 3.29, 10.78], [-4.78, 4.71, 11.71], [-4.78, 0.22, 12.18], [-6.7, 1.77, 12.92], [-6.7, 6.43, 14.08], [-4.78, 4.9, 14.86], [-4.78, 0.03, 15.27], [-6.7, 7.91, 16.23], [-6.7, 3.18, 16.61], [-4.78, 6.14, 17.06], [-4.78, 1.4, 17.43], [-6.7, 9.28, 18.39], [-6.7, 4.42, 18.8], [-4.78, 2.89, 19.59], [-4.78, 7.54, 20.74], [-6.69, 9.05, 21.47], [-6.76, 4.64, 21.89], [-4.81, 5.99, 22.88], [-4.88, 1.59, 23.14], [-6.76, 7.79, 23.69], [-6.78, 3.25, 24.05], [-4.84, 4.64, 25.04], [-4.85, 9.31, 25.2], [-6.86, 1.16, 26.35], [-0.96, 7.65, 7.43], [-2.86, 9.11, 8.36], [-2.87, 4.52, 8.55], [-0.95, 5.96, 9.44], [-0.96, 1.45, 10.0], [-2.87, 7.77, 10.42], [-2.87, 3.29, 10.78], [-0.95, 4.71, 11.71], [-0.96, 0.22, 12.18], [-2.87, 1.77, 12.92], [-2.87, 6.43, 14.08], [-0.96, 4.9, 14.86], [-0.96, 0.03, 15.27], [-2.87, 7.91, 16.23], [-2.87, 3.18, 16.61], [-0.96, 6.14, 17.06], [-0.96, 1.4, 17.43], [-2.87, 9.28, 18.39], [-2.87, 4.42, 18.8], [-0.96, 2.89, 19.59], [-0.96, 7.54, 20.74], [-2.84, 9.08, 21.61], [-2.87, 4.59, 21.98], [-1.03, 6.06, 22.85], [-1.06, 1.43, 23.58], [-2.92, 7.74, 23.73], [-2.92, 3.09, 24.1], [-1.07, 4.5, 25.33], [-1.28, 8.08, 26.9], [-3.77, 1.9, 26.63], [-8.61, 7.65, 7.43], [-10.52, 9.11, 8.36], [-10.52, 4.52, 8.55], [-8.61, 5.96, 9.44], [-8.61, 1.45, 10.0], [-10.52, 7.77, 10.42], [-10.52, 3.29, 10.78], [-8.61, 4.71, 11.71], [-8.61, 0.22, 12.18], [-10.52, 1.77, 12.92], [-10.52, 6.43, 14.08], [-8.61, 4.9, 14.86], [-8.61, 0.03, 15.27], [-10.52, 7.91, 16.23], [-10.52, 3.18, 16.61], [-8.61, 6.14, 17.06], [-8.61, 1.4, 17.43], [-10.52, 9.28, 18.39], [-10.52, 4.42, 18.8], [-8.61, 2.89, 19.59], [-8.61, 7.54, 20.74], [-10.55, 9.06, 21.54], [-10.65, 4.57, 22.02], [-8.71, 5.98, 22.88], [-8.68, 1.59, 23.21], [-10.62, 7.74, 23.7], [-10.65, 3.09, 24.15], [-8.7, 4.66, 25.07], [-8.89, -0.04, 25.26], [-10.11, 1.83, 26.59], [-7.05, 5.22, 40.64], [-7.05, 2.18, 40.64], [-7.03, 8.35, 39.35], [-8.48, 6.03, 38.24], [-5.61, 6.02, 38.23], [-7.05, 3.7, 37.39], [-7.03, 0.46, 35.9], [-7.06, 6.92, 35.9], [-7.04, 3.7, 34.46], [-5.61, 6.03, 33.53], [-8.48, 6.02, 33.52], [-7.04, 8.38, 32.56], [-7.04, 5.09, 31.21], [-7.05, 2.25, 31.07], [-7.03, 8.41, 29.56], [-8.46, 6.0, 29.0], [-5.61, 6.01, 28.97], [-7.0, 3.96, 27.82], [-9.92, 0.56, 40.64], [-9.92, 6.84, 40.64], [-9.9, 3.7, 39.35], [0.13, 1.37, 38.24], [-8.48, 1.36, 38.23], [-9.92, 8.35, 37.39], [-9.9, 5.12, 35.9], [-9.93, 2.26, 35.9], [-9.92, 8.35, 34.46], [-8.48, 1.37, 33.53], [0.13, 1.37, 33.52], [-9.91, 3.68, 32.57], [-9.89, 0.5, 31.1], [-9.93, 6.96, 31.21], [-9.94, 3.7, 29.59], [0.18, 1.22, 28.65], [-8.48, 1.45, 28.53], [-9.77, 8.13, 27.83], [-1.31, 5.22, 40.64], [-1.31, 2.18, 40.64], [-1.29, 8.35, 39.35], [-2.74, 6.03, 38.24], [0.13, 6.02, 38.23], [-1.31, 3.7, 37.39], [-1.29, 0.46, 35.9], [-1.32, 6.92, 35.9], [-1.3, 3.7, 34.46], [0.13, 6.03, 33.53], [-2.74, 6.02, 33.52], [-1.31, 8.37, 32.71], [-1.3, 5.1, 31.17], [-1.3, 2.24, 31.1], [-1.3, 8.39, 29.85], [-2.68, 6.08, 28.89], [0.11, 6.11, 28.91], [-1.21, 3.83, 27.78], [-4.18, 0.56, 40.64], [-4.18, 6.84, 40.64], [-4.16, 3.7, 39.35], [-5.61, 1.37, 38.24], [-2.74, 1.36, 38.23], [-4.18, 8.35, 37.39], [-4.16, 5.12, 35.9], [-4.19, 2.26, 35.9], [-4.17, 8.35, 34.46], [-2.74, 1.37, 33.53], [-5.61, 1.37, 33.52], [-4.17, 3.68, 32.56], [-4.21, 0.49, 31.1], [-4.16, 6.95, 31.19], [-4.13, 3.69, 29.59], [-5.52, 1.43, 28.52], [-2.71, 1.24, 28.68], [-4.24, 8.11, 27.82]], "largest_force_eV_per_A": 0.057}, "notes_on_the_results": {"warnings": ["The joined cell has rearranged, moving an atom of Sb in InSbS₃ by 2.1 Å, and another search could end elsewhere.", "The crystals have begun to react or mix, and the values include that. These atoms have lost at least half of their shortest bonds to their own crystal, and are bonded to the other: 1 Sb of InSbS₃ (from S to Sb)."]}, "run_times": ["structure search with the learned potential PET-MAD and D3 (162 atoms): 223 s on 16 vCPUs (AMD EPYC).", "r²SCAN+rVV10 potentials and edges of a bulk crystal in our DFT code (20 atoms): 7 s on 16 vCPUs (Intel Xeon).", "HSE06 band edges of a bulk crystal in our DFT code (20 atoms): 15 s on 16 vCPUs (AMD EPYC).", "r²SCAN+rVV10 relaxation of a slab in our DFT code, 5 runs (72 to 162 atoms): 47 to 530 s each on 16 vCPUs (AMD EPYC).", "r²SCAN+rVV10 single point of a slab in our DFT code, 2 runs (162 atoms): 185 to 267 s each on 60 vCPUs (AMD EPYC, Intel Xeon).", "r²SCAN+rVV10 single point of a slab in our DFT code, 3 runs (72 to 90 atoms): 76 to 184 s each on 16 vCPUs (Intel Xeon)."]}